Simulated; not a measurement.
{"material": "P4₂/mnm SnO₂(110) on I4/mmm CaO₂(001)", "family": "junctions of semiconductors and insulators", "design": {"substrate": "CaO2", "film": "SnO2", "fit": 1}, "method": "One abrupt interface between two stoichiometric slabs in vacuum, at 0 K, with the film strained to the substrate. Indices are on the axes of each space group's standard setting. Each crystal was relaxed beforehand in r²SCAN+rVV10 in VASP. The learned potential PET-MAD ranked its faces and endings, and with D3 chose the arrangement, and but for magnetic metals and some other magnets set the film's thinning and inner displacements and each slab's far face, which DFT holds as they are. r²SCAN+rVV10 in our DFT code (PAW, 480 eV, dipole correction) relaxed up to 6 Å on each side of the interface, and the same atoms of each slab alone, for up to three pairs of endings. The values are those of the pair with the highest work of separation less the cost of its two cuts, which is the potential's less what the bare slabs gain in DFT. Band edges are those of the unstrained bulk crystals in HSE06, plus any spin–orbit shift from r²SCAN in VASP, lined up by the atoms' potentials in each slab's middle, and followed to the interface along any field there.", "check_against_measurements": {"summary": "The valence offsets were compared with published measurements on 103 pairs, whatever face was measured, and the conduction offsets on 40, many of them derived from measured gaps. They were 0.91 and 0.93 eV off (root mean square). Half of the valence offsets were within 0.38 eV, but 19 missed by over 1 eV, and the worst by 3.9 eV. Sorted afterwards, those with a face that is said to be made neutral by a partly filled plane, or with a warning of a field, did no better than predicting no change, and those with a gap of over 6 eV were about 1.2 eV off. The work and the dipole are unchecked. About a fifth of the library was added after this comparison: most of its magnets, ordered alloys and semimetals, every crystal of over 24 atoms, and those with Pr, Nd or a noble gas.", "properties": {"valence offset": {"bar": "missed, with a mean error in a change of 0.92 eV, against a bar of 0.35 and 1.76 for predicting no change", "least_change_taken_as_resolved": "0.95 eV"}, "conduction offset": {"bar": "missed, with a mean error in a change of 0.70 eV, against a bar of 0.35 and 1.42 for predicting no change", "least_change_taken_as_resolved": "0.95 eV"}}}, "known_limit": "Our DFT code often warns that a k-mesh, which is shifted off Γ, lacks the crystal's symmetry. For 107 bulk crystals with that warning, the HSE06 gaps were within 0.1 eV of VASP's. Its effect on the slabs is untested.", "warnings": ["Nothing tests how far the two crystals would react in time, or whether this interface could be grown. Other faces, endings or oxygen contents can give very different values."], "caution": "Some of these results are doubtful; see the notes after them.", "substrate": {"formula": "CaO2", "space_group": "I4/mmm", "lattice_lengths_A": [3.273, 3.273, 6.634], "face": "(001)", "cells_in_the_ending": 1, "outer_planes_before_relaxing": "O, Ca at 0.8 Å, O at 1.5 Å", "on_the_relaxed_bare_face": "each element's outermost atom lies at a depth of 0.0 Å for O and 0.8 Å for Ca", "hse06_gap_eV": 5.11, "r2scan_rvv10_gap_without_spin_orbit_coupling_eV": 3.51, "spin_orbit_coupling_included": false, "bare_ionisation_energy_eV": 6.45, "bare_electron_affinity_eV": 1.34}, "film": {"formula": "SnO2", "space_group": "P4_2/mnm", "lattice_lengths_A": [4.752, 4.752, 3.205], "face": "(110)", "cells_in_the_ending": 1, "outer_planes_before_relaxing": "O, Sn₂O₂ at 1.3 Å, O at 2.6 Å", "on_the_relaxed_bare_face": "each element's outermost atom lies at a depth of 0.0 Å for O and 1.1 Å for Sn", "note": "The lattice lengths are the unstrained crystal's, and the bare levels the strained film's.", "hse06_gap_eV": 2.85, "r2scan_rvv10_gap_without_spin_orbit_coupling_eV": 1.75, "spin_orbit_coupling_included": true, "bare_ionisation_energy_eV": 9.07, "bare_electron_affinity_eV": 6.22}, "fit": "1 cell of SnO₂(110) on 2 of CaO₂(001), with [001] along [100], in 21.4 Å² and 72 atoms; the film is strained by +2.1% and −2.6% in the plane and −0.5% along its normal", "values": {"valence_offset_eV": -2.04, "conduction_offset_eV": -4.29, "work_of_separation_J_per_m2": 0.74, "shortest_distance_across_A": 2.35, "interface_dipole_eV": 0.58, "alignment": "staggered (type II), with the lower conduction edge in SnO₂ and the higher valence edge in CaO₂"}, "standard_errors": {"valence_offset_eV": 0.2, "conduction_offset_eV": 0.2, "interface_dipole_eV": 0.2}, "definitions": {"valence_offset_eV": "The film's valence edge less the substrate's.", "conduction_offset_eV": "The film's conduction edge less the substrate's.", "work_of_separation_J_per_m2": "The energy to part the interface into two relaxed slabs, with the film still strained.", "shortest_distance_across_A": "The shortest distance between an atom of the substrate and one of the film.", "interface_dipole_eV": "How far joining raises the film's levels against the substrate's, from where a common vacuum level puts them.", "standard_errors": "Rough allowances for tied endings, a field in a slab, charge in r²SCAN's bands or a semimetal's gap on the k-mesh. They aren't statistical, and leave out the method's own error."}, "search": ["the learned potential PET-MAD, with D3's dispersion, relaxed 32 placings, and has a work of separation of 0.80 J/m² for this one", "CaO₂ ends, before relaxing and in one cell of its face, in O, Ca at 0.8 Å, O at 1.5 Å", "SnO₂ ends, before relaxing and in one cell of its face, in O, Sn₂O₂ at 1.3 Å, O at 2.6 Å"], "other_endings": [], "bonding": "shortest distance across 2.35 Å (O–Ca, the film's atom first); contacts within 1.17 times their covalent radii and 0.7 Å of both atoms' shortest: O–Ca 4.7 per nm² at 2.35 Å", "structure": {"cell_A": [[3.273, 0.0, 0.0], [0.0, 6.546, 0.0], [0.0, 0.0, 53.76]], "symbols": "O Ca O O Ca O O Ca O O Ca O O Ca O O Ca O O Ca O O Ca O O Ca O O Ca O O Ca O O Ca O O Sn Sn O O O O Sn Sn O O O O Sn Sn O O O O Sn Sn O O O O Sn Sn O O O O Sn Sn O O O", "substrate_atoms": 36, "positions_from_the_learned_potential_A": [[3.27, 6.54, 7.15], [1.63, 1.63, 7.97], [3.27, 6.54, 8.66], [1.62, 1.64, 10.51], [3.26, 0.0, 11.27], [1.64, 1.64, 12.01], [0.0, 0.0, 13.82], [1.64, 1.64, 14.57], [0.0, 0.0, 15.33], [1.64, 1.64, 17.14], [0.0, 0.0, 17.89], [1.64, 1.64, 18.64], [0.0, 0.0, 20.46], [1.63, 1.6, 21.24], [0.0, 6.45, 21.94], [1.71, 1.74, 23.83], [3.23, 6.54, 24.37], [1.59, 1.47, 25.29], [3.27, 3.26, 7.15], [1.63, 4.9, 7.97], [3.27, 3.27, 8.66], [1.62, 4.91, 10.51], [3.26, 3.27, 11.27], [1.64, 4.91, 12.01], [0.0, 3.27, 13.82], [1.64, 4.91, 14.57], [0.0, 3.27, 15.33], [1.64, 4.91, 17.14], [0.0, 3.27, 17.89], [1.64, 4.91, 18.64], [0.0, 3.27, 20.46], [1.64, 4.83, 21.28], [3.26, 3.17, 21.95], [1.54, 4.93, 23.82], [0.04, 3.24, 24.88], [1.71, 4.93, 25.3], [0.02, 6.41, 46.61], [0.02, 3.12, 45.17], [1.66, 6.39, 45.47], [1.66, 4.32, 45.47], [1.66, 1.91, 45.42], [0.02, 6.38, 44.01], [0.02, 3.12, 43.19], [0.02, 6.39, 41.98], [1.66, 3.12, 41.88], [1.66, 1.12, 41.93], [1.66, 5.12, 41.92], [0.02, 3.12, 40.64], [0.02, 6.39, 39.89], [0.02, 3.12, 38.59], [1.66, 6.39, 38.59], [1.66, 4.38, 38.6], [1.66, 1.86, 38.59], [0.02, 6.39, 37.3], [0.02, 3.12, 36.55], [0.02, 6.39, 35.25], [1.66, 3.12, 35.25], [1.66, 1.1, 35.25], [1.66, 5.13, 35.25], [0.02, 3.12, 33.95], [0.02, 6.39, 33.2], [0.02, 3.12, 31.88], [1.66, 6.39, 31.98], [1.66, 4.39, 31.87], [1.66, 1.85, 31.9], [0.02, 6.42, 30.66], [0.02, 3.08, 29.82], [0.02, 6.41, 28.69], [1.66, 3.13, 28.42], [1.66, 1.07, 28.34], [1.66, 5.18, 28.47], [0.02, 3.18, 27.23]], "relaxed_positions_A": [[3.27, 6.54, 7.15], [1.63, 1.63, 7.97], [3.27, 6.54, 8.66], [1.62, 1.64, 10.51], [3.26, 0.0, 11.27], [1.64, 1.64, 12.01], [0.0, 0.0, 13.82], [1.64, 1.64, 14.57], [0.0, 0.0, 15.33], [1.64, 1.64, 17.14], [0.0, 0.0, 17.89], [1.64, 1.64, 18.64], [0.0, 0.0, 20.46], [1.64, 1.64, 21.23], [0.01, 6.51, 21.94], [1.64, 1.68, 23.82], [3.27, 6.54, 24.34], [1.64, 1.52, 25.3], [3.27, 3.26, 7.15], [1.63, 4.9, 7.97], [3.27, 3.27, 8.66], [1.62, 4.91, 10.51], [3.26, 3.27, 11.27], [1.64, 4.91, 12.01], [0.0, 3.27, 13.82], [1.64, 4.91, 14.57], [0.0, 3.27, 15.33], [1.64, 4.91, 17.14], [0.0, 3.27, 17.89], [1.64, 4.91, 18.64], [0.0, 3.27, 20.46], [1.64, 4.88, 21.21], [3.28, 3.25, 21.95], [1.63, 4.87, 23.86], [0.01, 3.26, 24.82], [1.65, 4.99, 25.36], [0.01, 6.41, 46.52], [0.02, 3.12, 45.08], [1.65, 6.39, 45.38], [1.65, 4.33, 45.38], [1.65, 1.91, 45.33], [0.02, 6.38, 43.93], [0.02, 3.13, 43.1], [0.02, 6.39, 41.89], [1.65, 3.12, 41.79], [1.65, 1.12, 41.84], [1.65, 5.12, 41.83], [0.02, 3.12, 40.55], [0.02, 6.4, 39.8], [0.02, 3.12, 38.51], [1.66, 6.39, 38.51], [1.66, 4.38, 38.51], [1.66, 1.86, 38.5], [0.02, 6.39, 37.21], [0.02, 3.12, 36.46], [0.02, 6.39, 35.16], [1.66, 3.12, 35.16], [1.66, 1.11, 35.16], [1.66, 5.13, 35.16], [0.02, 3.12, 33.87], [0.02, 6.4, 33.12], [0.02, 3.12, 31.79], [1.65, 6.4, 31.87], [1.65, 4.4, 31.81], [1.65, 1.85, 31.84], [0.02, 6.42, 30.55], [0.02, 3.09, 29.75], [0.02, 6.4, 28.57], [1.65, 3.12, 28.34], [1.65, 1.07, 28.31], [1.65, 5.17, 28.41], [0.01, 3.17, 27.17]], "largest_force_eV_per_A": 0.019}, "notes_on_the_results": {"warnings": ["The slab of CaO₂ carries a field, by which its levels are put 0.14 eV higher at the interface than in its middle. The values are less sure for that.", "In r²SCAN's narrower gaps the two crystals' bands overlap, so charge that passes between them may make the offsets too small."]}, "run_times": ["structure search with the learned potential PET-MAD and D3 (72 atoms): 201 s on 16 vCPUs (AMD EPYC).", "r²SCAN+rVV10 potentials and edges of a bulk crystal in our DFT code, 2 runs (3 to 6 atoms): 4 to 6 s each on 16 vCPUs (AMD EPYC, Intel Xeon).", "HSE06 band edges of a bulk crystal in our DFT code, 2 runs (3 to 6 atoms): 5 to 6 s each on 16 vCPUs (AMD EPYC).", "r²SCAN+rVV10 relaxation of a slab in our DFT code, 3 runs (36 to 72 atoms): 37 to 207 s each on 16 vCPUs (AMD EPYC, Intel Xeon).", "r²SCAN+rVV10 single point of a slab in our DFT code, 3 runs (36 to 72 atoms): 16 to 61 s each on 16 vCPUs (AMD EPYC, Intel Xeon)."]}